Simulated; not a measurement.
{"subject": "a clean grain boundary", "material": "TiN (rock salt)", "boundary": "Σ75 (7-51)[11-2] symmetric tilt boundary", "method": "Plane-wave PAW DFT in our DFT code, at 0 K, without vibrations or spin–orbit coupling. The cell is a periodic bicrystal of 100 atoms, with two equivalent boundaries about 13 Å apart. r²SCAN relaxed its atoms (to 0.01 eV/Å, from a shaken start in place of the program's test for saddles) and its third vector, with the other two held at r²SCAN's bulk lattice. The boundary's energy is the bicrystal's excess over the perfect crystal, on the same k-points in the plane. The work of separation is the energy to part one boundary into two faces in 2 times its repeat, so it has no plastic work and no larger reconstruction. The faces are as the cut leaves them, and may keep part of the boundary. They may also be rough, or rebuild within that repeat as they relax. r²SCAN relaxed the faces on a coarser mesh, and their energy is on one as fine as the bicrystal's. Wherever its k-points in the plane aren't the bicrystal's, the work counts from a further single point of the bicrystal on them. The values in PBEsol and RPBE are single points on r²SCAN's structures, scaled evenly to each method's own bulk volume. The bicrystal's mesh has 90 k-points, a Gaussian smearing of 0.15 eV is extrapolated to none, and the smooth cutoff's middle is 510 eV in r²SCAN, 480 eV in PBEsol and 480 eV in RPBE. The search for lower electronic states was on for these energies.", "search": "Potentials only proposed the structures. 472 trials, many with annealing, varied the grains' slide and the boundary's number of atoms, in repeats of up to 2 coincidence cells, at the crystal's own composition. Most ran on the learned potential NEP89, and the learned potential PET-MAD ranked the best. The first two searches, which were independent, ended on the same energy. r²SCAN relaxed 4 candidates, and this is the lowest that ended soundly, or the simplest within 0.003 J/m² plus 0.7% of it. The cut is the weakest that the potential found in 768 trials, in the boundary's own repeat and a larger one. It tried flat and wavy cuts, and others from annealing which side each atom goes to, on a fitted count of broken bonds.", "lab_check": "Our energies of conducting compounds' boundaries have no lab check, as we found no usable measurement.", "our_tests": "These are of samples from all our crystals. Of 62 boundaries searched again, about three times as long and from other seeds, 4 fell by 3 to 5% in energy and no other by over 1%. In 30, grains 1.7 times as thick changed the energy by 1.3% on average (at most 6.5%), and the excess volume by 0.03 Å (10% of its mean). Relaxing 13 again, with no symmetry and the program's own tolerances and test for saddles, left 12 within 0.5%, while one grain of the other transformed. On six, VASP's r²SCAN was within 3% of our DFT code's in the work of separation, and in the energy within 4%, or 0.003 J/m² for a twin of 0.02.", "doubts": ["Its work of separation is an upper bound, as a larger repeat or a further search may find a weaker cut."], "geometry": {"relation": "The upper grain is the lower one turned by 180° about the boundary's normal.", "disorientation_deg": 23.1, "lower_grain's_directions": {"x": "[11-2]", "y": "[354]"}, "r²SCAN_lattice_constants_A": [4.232, 4.232, 4.232], "in_series": ["symmetric tilt about [11-2], at 23.1° (the tilt angle, which is 0° on (1-10))"]}, "boundary_energy_J_m2": {"r²SCAN": 2.356, "PBEsol": 2.451, "RPBE": 2.008}, "work_of_separation_J_m2": {"r²SCAN": 2.53, "PBEsol": 2.64, "RPBE": 1.71}, "agreement": "The methods agree on the sign of the boundary's energy, and span 19% of r²SCAN's value. The methods agree on the sign of the work of separation, and span 37% of r²SCAN's value.", "r²SCAN_plain_faces": {"about": "r²SCAN relaxed the perfect crystal's slab, 14 Å thick or more and in its smallest repeat, at the flat cut on this plane that the potential found weakest. Where the grains' planes differ, it's the mean of their two slabs. They weren't rebuilt, and here lie well above the faces that the boundary's own cut leaves. The work to those faces is the work of that cleaving less the boundary's energy.", "work_of_cleaving_the_perfect_crystal_J_m2": 5.54, "work_of_separation_to_those_faces_J_m2": 3.18}, "r²SCAN_form": {"about": "A bond joins unlike atoms within 2.64 Å, so any between like atoms go uncounted. An atom is disturbed if its nearest shells, of twelve or more atoms, lie, as a root mean square, over a tenth of the shortest bond from their places in either grain. A hole's radius is the distance from its middle to the nearest nucleus. Counts are for one boundary.", "excess_volume_A3_per_A2": 0.48, "repeat_in_coincidence_cells": 1, "repeat's_area_A2": 38.8, "the_boundary's_plane_is": "no mirror or glide plane", "disturbed_atoms_per_nm2": 51.6, "net_bonds_missing_per_nm2": 15.5, "bonds_cut_in_separation_per_nm2": 23.2, "shortest_distances_A": {"bicrystal": {"N–N": 2.47, "N–Ti": 1.9, "Ti–Ti": 2.77}, "bulk": {"N–N": 2.99, "N–Ti": 2.12, "Ti–Ti": 2.99}}, "roomiest_hole's_radius_A": {"bicrystal": 2.1, "bulk": 1.83}}, "r²SCAN_sites": {"about": "The 12 most disturbed of the boundary's unlike sites, and then the bulk's.", "columns": ["element", "height_over_the_boundary_A", "in_each_repeat", "bonds", "shortest_bond_A", "mean_bond_A", "voronoi_volume_A3", "bader_charge_e"], "rows": [["N", 0.62, 1, 4, 1.9, 1.96, 10.8, -1.55], ["Ti", -1.42, 1, 4, 2.02, 2.08, 13.1, 1.66], ["Ti", -0.62, 1, 5, 1.95, 2.02, 10.0, 1.67], ["N", -1.84, 1, 5, 1.95, 2.05, 9.9, -1.67], ["Ti", 0.78, 1, 5, 1.97, 2.05, 10.5, 1.67], ["Ti", 1.57, 1, 5, 1.9, 2.06, 10.3, 1.89], ["N", -0.87, 1, 5, 2.09, 2.2, 12.5, -1.8], ["N", -0.67, 1, 6, 2.04, 2.11, 9.4, -1.82], ["N", 1.86, 1, 5, 1.97, 2.07, 11.1, -1.72], ["Ti", -2.04, 1, 5, 2.01, 2.09, 10.7, 1.49], ["Ti", -0.71, 1, 6, 2.1, 2.19, 10.6, 1.82], ["N", 1.15, 1, 5, 2.06, 2.17, 11.8, -1.76], ["Ti", "bulk", null, 6, 2.12, 2.12, 9.5, 1.83], ["N", "bulk", null, 6, 2.12, 2.12, 9.5, -1.83]]}, "r²SCAN_other_forms": [{"repeat_in_coincidence_cells": 1, "boundary_energy_J_m2": 2.419, "excess_volume_A3_per_A2": 0.41}, {"repeat_in_coincidence_cells": 1, "boundary_energy_J_m2": 2.523, "excess_volume_A3_per_A2": 0.51}], "r²SCAN_structure": {"about": "The relaxed bicrystal, in Cartesian Å. One boundary lies at z = 12.70, and the other at about 0.", "cell": [[5.183, 0.0, 0.0], [-2.592, 7.482, 0.0], [0.0, 0.0, 25.395]], "atoms": ["N -2.22 7.43 0.62", "Ti 3.87 1.06 0.78", "N 2.13 2.30 0.83", "Ti 0.35 3.54 0.89", "N -1.35 4.67 1.15", "Ti 2.23 5.95 1.57", "N 0.46 7.10 1.86", "Ti 1.34 0.79 2.12", "N -0.45 2.06 2.29", "Ti 2.96 3.24 2.46", "N 1.27 4.40 2.68", "Ti -0.39 5.61 2.92", "N -2.17 6.77 3.27", "Ti 3.88 0.54 3.59", "N 2.16 1.74 3.78", "Ti 0.41 2.94 3.96", "N -1.31 4.11 4.20", "Ti 2.15 5.28 4.46", "N 0.42 6.49 4.71", "Ti 1.28 0.20 4.97", "N -0.43 1.44 5.23", "Ti 3.01 2.62 5.46", "N 1.28 3.82 5.69", "Ti -0.43 5.03 5.93", "N 3.01 6.21 6.18", "Ti 1.29 7.41 6.40", "N 2.16 1.13 6.68", "Ti 0.42 2.33 6.91", "N 3.88 3.52 7.17", "Ti 2.17 4.72 7.39", "N 0.41 5.89 7.62", "Ti -1.30 7.14 7.89", "N 4.74 0.84 8.14", "Ti 3.01 2.03 8.42", "N 1.29 3.21 8.66", "Ti -0.44 4.35 8.91", "N 3.01 5.59 9.07", "Ti 1.27 6.79 9.28", "N 2.16 0.57 9.64", "Ti 0.41 1.74 10.00", "N 3.90 2.92 10.22", "Ti 2.18 4.11 10.39", "N 0.42 5.30 10.54", "Ti -1.34 6.51 10.66", "N 4.71 0.23 10.86", "Ti 2.97 1.47 11.28", "N 1.35 2.66 11.83", "Ti -0.34 3.91 11.99", "N 3.06 5.12 12.03", "Ti 1.38 6.28 12.08", "N 4.82 0.05 13.32", "Ti -1.28 6.43 13.48", "N 0.46 5.18 13.52", "Ti 2.25 3.94 13.59", "N 3.94 2.81 13.85", "Ti 0.36 1.53 14.27", "N 2.13 0.38 14.56", "Ti 1.25 6.69 14.81", "N 3.04 5.42 14.99", "Ti -0.37 4.24 15.15", "N 1.32 3.08 15.37", "Ti 2.98 1.87 15.62", "N 4.76 0.71 15.97", "Ti -1.29 6.94 16.28", "N 0.44 5.74 16.48", "Ti 2.18 4.54 16.66", "N 3.90 3.37 16.90", "Ti 0.45 2.20 17.15", "N 2.17 0.99 17.40", "Ti 1.31 7.28 17.67", "N 3.02 6.04 17.93", "Ti -0.42 4.86 18.16", "N 1.31 3.67 18.39", "Ti 3.02 2.46 18.63", "N -0.42 1.27 18.87", "Ti 1.30 0.07 19.09", "N 0.43 6.35 19.38", "Ti 2.17 5.15 19.61", "N -1.29 3.96 19.86", "Ti 0.42 2.76 20.09", "N 2.18 1.59 20.32", "Ti 3.89 0.34 20.59", "N -2.15 6.64 20.83", "Ti -0.42 5.45 21.12", "N 1.30 4.27 21.36", "Ti 3.03 3.13 21.61", "N -0.42 1.89 21.77", "Ti 1.32 0.69 21.97", "N 0.44 6.91 22.34", "Ti 2.18 5.75 22.70", "N -1.31 4.56 22.92", "Ti 0.41 3.37 23.09", "N 2.17 2.18 23.24", "Ti 3.93 0.97 23.35", "N -2.12 7.26 23.55", "Ti -0.38 6.01 23.98", "N 1.24 4.82 24.52", "Ti 2.93 3.57 24.69", "N -0.47 2.37 24.73", "Ti 1.21 1.20 24.77"]}, "notes_on_the_results": {"doubts": ["In r²SCAN, PBEsol and RPBE the cleaved cell is spin-polarised."]}, "run_times": ["search for the boundary's low forms, on the learned potential NEP89 (in LAMMPS) and the learned potential PET-MAD, 2 runs: 407 to 422 s each on 16 vCPUs (AMD EPYC, Intel Xeon).", "r²SCAN relaxation of the bulk, in our DFT code (2 atoms): 16 s on 16 vCPUs (AMD EPYC).", "r²SCAN relaxation of one form of the boundary, with single points of it and of the perfect crystal, in our DFT code, 3 runs (100 atoms): 308 to 1,026 s each on 16 vCPUs (AMD EPYC, Intel Xeon).", "r²SCAN relaxation of one form of the boundary, with single points of it and of the perfect crystal, in our DFT code (196 atoms): 488 s on 32 vCPUs (AMD EPYC).", "r²SCAN single points of the bicrystal and the perfect crystal, in our DFT code, 3 runs (100 atoms): 657 to 1,891 s each on 32 vCPUs (AMD EPYC 9755, Intel Xeon).", "search for the weakest cut, on the learned potential PET-MAD, 2 runs (100 to 200 atoms): 75 to 89 s each on 16 vCPUs (AMD EPYC, Intel Xeon).", "r²SCAN relaxation and single point of the cleaved cell, in our DFT code, 2 runs (100 atoms): 3,541 to 4,810 s each on 32 vCPUs (AMD EPYC 9755).", "search for the weakest cut, by annealing on broken bonds and then on the learned potential PET-MAD, 2 runs (100 to 200 atoms): 152 to 224 s each on 16 vCPUs (AMD EPYC, Intel Xeon).", "r²SCAN relaxation and single point of the cleaved cell, in our DFT code (200 atoms): 269 s on one H100.", "r²SCAN single point of the bicrystal, on the k-points of its wider cleaved cell, in our DFT code (100 atoms): 33 s on one H100.", "PBEsol relaxation of the bulk, in our DFT code (2 atoms): 14 s on 16 vCPUs (AMD EPYC).", "PBEsol single points of the bicrystal and the perfect crystal, in our DFT code (100 atoms): 559 s on 16 vCPUs (Intel Xeon).", "PBEsol single point of the cleaved cell, in our DFT code (200 atoms): 70 s on one H100.", "PBEsol single point of the bicrystal, on the k-points of its wider cleaved cell, in our DFT code (100 atoms): 31 s on one H100.", "RPBE relaxation of the bulk, in our DFT code (2 atoms): 17 s on 16 vCPUs (AMD EPYC).", "RPBE single points of the bicrystal and the perfect crystal, in our DFT code (100 atoms): 811 s on 16 vCPUs (Intel Xeon 6975P-C).", "RPBE single point of the cleaved cell, in our DFT code (200 atoms): 76 s on one H100.", "RPBE single point of the bicrystal, on the k-points of its wider cleaved cell, in our DFT code (100 atoms): 33 s on one H100.", "search for the perfect crystal's weakest flat cut, on the learned potential PET-MAD (58 atoms): 28 s on 8 vCPUs (AMD EPYC).", "r²SCAN relaxation and single point of the cleaved cell, in our DFT code (58 atoms): 2,043 s on 16 vCPUs (Intel Xeon 6975P-C)."]}